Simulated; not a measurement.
{"formula": "Ta5Ni4As4", "space_group": "I4/m", "property": "plasma frequency and Fermi velocity", "method": {"name": "r²SCAN", "program": "The DFT code and BoltzTraP2 26.3.1", "known_error": "In our tests on 28 metals, its plasma frequencies missed the measured ones by 13% in the median and were mostly too high, most of all in the magnets Fe and FeSn, at 1.7 and 2.6 times the measured."}, "notes": ["BoltzTraP2 interpolated the bands from 404 irreducible k-points. The sums over the Fermi surface are at 300 K, without spin–orbit coupling. The plasma frequency is Drude's, unscreened. All electrons are taken to have one mean free path λ, which isn't calculated. Correlations that make electrons heavier are left out."], "structure": {"cell": {"a": 10.121, "c": 3.641}, "sites": [["Ta", "2a", 0, 0, 0], ["Ta", "8h", 0.3059, 0.3704, 0], ["Ni", "8h", 0.1086, 0.5851, 0], ["As", "8h", 0.0573, 0.2588, 0]], "relaxed_in": "r²SCAN", "starting_structure": "a guess, made by putting other elements into another crystal's structure, and relaxing or resizing it with learned potentials"}, "values": {"plasma_frequency_eV": 2.4, "rms_fermi_velocity_1e5_m_per_s": 2.85, "resistivity_times_mean_free_path_1e-16_ohm_m2": 25.2, "lowest_plasma_frequency_eV": 2.32, "highest_plasma_frequency_eV": 2.57, "resistivity_times_mean_free_path_along_best_axis_1e-16_ohm_m2": 22.2, "resistivity_times_mean_free_path_along_worst_axis_1e-16_ohm_m2": 26.9}, "ground_state": {"method": "r²SCAN", "program": "dft", "energy_above_hull_meV_per_atom": 50, "magnetic_order": "none"}, "notes_on_the_results": {"notes": ["The plasma frequency is 2.32 eV in the ab plane and 2.57 along c, with a root mean square of 2.40. On their own k-mesh, these sums have 0.39 states per eV and atom at the Fermi level.", "The resistivity times λ is 26.9 × 10⁻¹⁶ Ω m² in the ab plane and 22.2 along c, with a harmonic mean of 25.2."]}, "run_times": {"this_property": ["r²SCAN single point with band energies, 5 runs (13 atoms, 324 k-points): from 7 s (bands at 56 k-points) to 60 s (bands at 404 k-points) on 16 vCPUs, summing to 1.8 min.", "BoltzTraP2, band interpolation and Boltzmann transport, 3 runs (13 atoms, 8 bands): from 3 s (56 irreducible k-points) to 3 s (404 irreducible k-points) on 4 vCPUs (AMD EPYC), summing to 9 s.", "Together these used 30 vCPU-minutes."]}}